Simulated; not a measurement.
{"series": "Guests in ZrC, between the sites", "what_changes": "the guest", "about": "These values are gathered from the members' own records, and the series may have further members that aren't given here. A pair of members is compared in the methods that have both. The methods disagree on it if two put it in opposite orders, each by more than any stated margin, and it's otherwise too close to tell if one is within that margin. Signs are counted likewise. A percentage is null where the mean size is within the margin. Agreement between methods doesn't show that they're right.", "quantities": [{"quantity": "the solution energy from the guest's element, in eV", "methods_and_checks": ["Calculated in the DFT code at 0 K, at r²SCAN's structures, which began from a learned potential's search. The other methods are single points. These solution energies haven't been checked against measurements."], "members": [{"member": "Li", "r²SCAN": 3.13, "PBEsol": 3.22, "RPBE": 3.26, "optB86b-vdW": 3.2}, {"member": "Be", "r²SCAN": 2.49, "PBEsol": 2.42, "RPBE": 2.42, "optB86b-vdW": 2.46}, {"member": "Na", "r²SCAN": 7.63, "PBEsol": 7.44, "RPBE": 7.52, "optB86b-vdW": 7.69}, {"member": "Mg", "r²SCAN": 6.72, "PBEsol": 7.01, "RPBE": 6.88, "optB86b-vdW": 6.85}, {"member": "Si", "r²SCAN": 4.82, "PBEsol": 4.81, "RPBE": 4.78, "optB86b-vdW": 5.0}, {"member": "Ti", "r²SCAN": 5.89, "PBEsol": 6.25, "RPBE": 6.11, "optB86b-vdW": 6.15}, {"member": "V", "r²SCAN": 5.51, "PBEsol": 5.95, "RPBE": 5.66, "optB86b-vdW": 5.86}, {"member": "Cr", "r²SCAN": 6.13, "PBEsol": 6.16, "RPBE": 5.88, "optB86b-vdW": 6.11}, {"member": "Mn", "r²SCAN": 5.63, "PBEsol": 5.8, "RPBE": 5.57, "optB86b-vdW": 5.77}, {"member": "Fe", "r²SCAN": 5.45, "PBEsol": 5.39, "RPBE": 5.28, "optB86b-vdW": 5.42}, {"member": "Co", "r²SCAN": 5.06, "PBEsol": 5.09, "RPBE": 5.07, "optB86b-vdW": 5.14}, {"member": "Ni", "r²SCAN": 4.32, "PBEsol": 4.33, "RPBE": 4.34, "optB86b-vdW": 4.38}, {"member": "Cu", "r²SCAN": 4.82, "PBEsol": 4.93, "RPBE": 4.96, "optB86b-vdW": 4.99}, {"member": "Zn", "r²SCAN": 5.52, "PBEsol": 5.69, "RPBE": 5.74, "optB86b-vdW": 5.75}, {"member": "Ge", "note": "In its lowest form the guest has taken a host atom's site, and pushed that atom out.", "r²SCAN": 5.71, "PBEsol": 5.25, "RPBE": 5.47, "optB86b-vdW": 5.56}, {"member": "Nb", "r²SCAN": 8.17, "PBEsol": 8.62, "RPBE": 8.2, "optB86b-vdW": 8.52}, {"member": "Mo", "r²SCAN": 8.32, "PBEsol": 8.69, "RPBE": 8.21, "optB86b-vdW": 8.61}, {"member": "Ru", "r²SCAN": 7.47, "PBEsol": 7.69, "RPBE": 7.31, "optB86b-vdW": 7.65}, {"member": "Rh", "note": "In its lowest form the guest has taken a host atom's site, and pushed that atom out.", "r²SCAN": 6.33, "PBEsol": 6.25, "RPBE": 6.08, "optB86b-vdW": 6.37}, {"member": "Pd", "note": "In its lowest form the guest has taken a host atom's site, and pushed that atom out.", "r²SCAN": 5.92, "PBEsol": 5.74, "RPBE": 5.67, "optB86b-vdW": 5.91}, {"member": "Ag", "note": "In its lowest form the guest has taken a host atom's site, and pushed that atom out.", "r²SCAN": 7.25, "PBEsol": 6.9, "RPBE": 6.95, "optB86b-vdW": 7.13}, {"member": "Cd", "note": "In its lowest form the guest has taken a host atom's site, and pushed that atom out.", "r²SCAN": 7.94, "PBEsol": 7.57, "RPBE": 7.74, "optB86b-vdW": 7.82}, {"member": "In", "note": "In its lowest form the guest has taken a host atom's site, and pushed that atom out.", "r²SCAN": 8.5, "PBEsol": 8.03, "RPBE": 8.27, "optB86b-vdW": 8.34}, {"member": "Sn", "note": "In its lowest form the guest has taken a host atom's site, and pushed that atom out.", "r²SCAN": 8.61, "PBEsol": 8.14, "RPBE": 8.3, "optB86b-vdW": 8.43}, {"member": "Sb", "note": "In its lowest form the guest has taken a host atom's site, and pushed that atom out.", "r²SCAN": 8.14, "PBEsol": 8.24, "RPBE": 8.02, "optB86b-vdW": 8.23}, {"member": "Ta", "r²SCAN": 8.14, "PBEsol": 8.65, "RPBE": 8.26, "optB86b-vdW": 8.54}, {"member": "W", "r²SCAN": 8.52, "PBEsol": 8.96, "RPBE": 8.44, "optB86b-vdW": 8.85}, {"member": "Re", "r²SCAN": 8.63, "PBEsol": 9.06, "RPBE": 8.48, "optB86b-vdW": 8.98}, {"member": "Os", "r²SCAN": 8.19, "PBEsol": 8.47, "RPBE": 8.0, "optB86b-vdW": 8.39}, {"member": "Ir", "note": "In its lowest form the guest has taken a host atom's site, and pushed that atom out.", "r²SCAN": 6.97, "PBEsol": 7.0, "RPBE": 6.72, "optB86b-vdW": 7.05}, {"member": "Pt", "note": "In its lowest form the guest has taken a host atom's site, and pushed that atom out.", "r²SCAN": 5.82, "PBEsol": 5.83, "RPBE": 5.62, "optB86b-vdW": 5.93}, {"member": "Au", "note": "In its lowest form the guest has taken a host atom's site, and pushed that atom out.", "r²SCAN": 6.5, "PBEsol": 6.81, "RPBE": 6.4, "optB86b-vdW": 6.68}], "agreement": {"margin": 0.05, "PBEsol against r²SCAN": {"on_each_member's_sign": {"agree": 32, "disagree": 0}, "on_each_pair's_order": {"agree": 455, "disagree": 25, "too_close_to_tell": 16}, "mean_difference": 0.0669, "mean_absolute_difference_as_percent_of_the_mean_size": 3.6, "mean_absolute_difference_in_changes_between_members_as_percent_of_their_mean_size": 17.8}, "RPBE against r²SCAN": {"on_each_member's_sign": {"agree": 32, "disagree": 0}, "on_each_pair's_order": {"agree": 464, "disagree": 10, "too_close_to_tell": 22}, "mean_difference": -0.0825, "mean_absolute_difference_as_percent_of_the_mean_size": 2.4, "mean_absolute_difference_in_changes_between_members_as_percent_of_their_mean_size": 9.8}, "optB86b-vdW against r²SCAN": {"on_each_member's_sign": {"agree": 32, "disagree": 0}, "on_each_pair's_order": {"agree": 467, "disagree": 11, "too_close_to_tell": 18}, "mean_difference": 0.11, "mean_absolute_difference_as_percent_of_the_mean_size": 2.5, "mean_absolute_difference_in_changes_between_members_as_percent_of_their_mean_size": 10.2}}}, {"quantity": "the migration barrier as an interstitial, along the easiest direction, in eV", "methods_and_checks": ["Calculated in the DFT code at 0 K, at r²SCAN's structures, which began from a learned potential's search. The other methods are single points. Interstitials' barriers in compounds haven't been checked against measurements."], "members": [{"member": "Li", "r²SCAN": 1.45, "PBEsol": 1.46, "RPBE": 1.36, "optB86b-vdW": 1.45}, {"member": "Be", "r²SCAN": 1.5, "PBEsol": 1.62, "RPBE": 1.46, "optB86b-vdW": 1.52}, {"member": "Na", "r²SCAN": 1.18, "PBEsol": 1.74, "RPBE": 1.56, "optB86b-vdW": 1.31}, {"member": "Mg", "r²SCAN": 1.54, "PBEsol": 1.47, "RPBE": 1.4, "optB86b-vdW": 1.48}, {"member": "Si", "r²SCAN": 2.26, "PBEsol": 2.17, "RPBE": 2.1, "optB86b-vdW": 2.09}, {"member": "Ti", "r²SCAN": 1.87, "PBEsol": 1.58, "RPBE": 1.61, "optB86b-vdW": 1.62}, {"member": "V", "r²SCAN": 1.91, "PBEsol": 1.59, "RPBE": 1.64, "optB86b-vdW": 1.6}, {"member": "Cr", "r²SCAN": 1.48, "PBEsol": 1.18, "RPBE": 1.27, "optB86b-vdW": 1.2}, {"member": "Mn", "r²SCAN": 1.34, "PBEsol": 0.88, "RPBE": 1.02, "optB86b-vdW": 0.88}, {"member": "Fe", "r²SCAN": 1.16, "PBEsol": 0.8, "RPBE": 0.9, "optB86b-vdW": 0.78}, {"member": "Co", "r²SCAN": 0.83, "PBEsol": 0.61, "RPBE": 0.61, "optB86b-vdW": 0.58}, {"member": "Ni", "r²SCAN": 1.02, "PBEsol": 1.04, "RPBE": 0.97, "optB86b-vdW": 0.99}, {"member": "Cu", "r²SCAN": 1.29, "PBEsol": 1.34, "RPBE": 1.22, "optB86b-vdW": 1.27}, {"member": "Zn", "r²SCAN": 1.53, "PBEsol": 1.55, "RPBE": 1.42, "optB86b-vdW": 1.48}, {"member": "Ge", "note": "In its lowest form the guest has taken a host atom's site, and pushed that atom out.", "r²SCAN": 2.9, "PBEsol": 3.3, "RPBE": 3.01, "optB86b-vdW": 3.07}, {"member": "Nb", "r²SCAN": 1.64, "PBEsol": 1.29, "RPBE": 1.35, "optB86b-vdW": 1.33}, {"member": "Mo", "r²SCAN": 1.01, "PBEsol": 0.68, "RPBE": 0.78, "optB86b-vdW": 0.71}, {"member": "Ru", "r²SCAN": 0.86, "PBEsol": 0.71, "RPBE": 0.76, "optB86b-vdW": 0.73}, {"member": "Rh", "note": "In its lowest form the guest has taken a host atom's site, and pushed that atom out.", "r²SCAN": 1.4, "PBEsol": 1.6, "RPBE": 1.46, "optB86b-vdW": 1.45}, {"member": "Pd", "note": "In its lowest form the guest has taken a host atom's site, and pushed that atom out.", "r²SCAN": 2.0, "PBEsol": 2.3, "RPBE": 2.12, "optB86b-vdW": 2.1}, {"member": "Ag", "note": "In its lowest form the guest has taken a host atom's site, and pushed that atom out.", "r²SCAN": 2.48, "PBEsol": 2.89, "RPBE": 2.69, "optB86b-vdW": 2.66}, {"member": "Cd", "note": "In its lowest form the guest has taken a host atom's site, and pushed that atom out.", "r²SCAN": 2.84, "PBEsol": 3.33, "RPBE": 3.05, "optB86b-vdW": 3.06}, {"member": "In", "note": "In its lowest form the guest has taken a host atom's site, and pushed that atom out.", "r²SCAN": 3.02, "PBEsol": 3.68, "RPBE": 3.31, "optB86b-vdW": 3.38}, {"member": "Sn", "note": "In its lowest form the guest has taken a host atom's site, and pushed that atom out.", "r²SCAN": 3.5, "PBEsol": 4.05, "RPBE": 3.66, "optB86b-vdW": 3.76}, {"member": "Sb", "note": "In its lowest form the guest has taken a host atom's site, and pushed that atom out.", "r²SCAN": 4.59, "PBEsol": 4.47, "RPBE": 4.45, "optB86b-vdW": 4.53}, {"member": "Ta", "r²SCAN": 1.91, "PBEsol": 1.59, "RPBE": 1.6, "optB86b-vdW": 1.61}, {"member": "W", "r²SCAN": 1.35, "PBEsol": 1.03, "RPBE": 1.1, "optB86b-vdW": 1.02}, {"member": "Re", "r²SCAN": 0.56, "PBEsol": 0.26, "RPBE": 0.44, "optB86b-vdW": 0.31}, {"member": "Os", "r²SCAN": 1.03, "PBEsol": 0.82, "RPBE": 0.91, "optB86b-vdW": 0.9}, {"member": "Ir", "note": "In its lowest form the guest has taken a host atom's site, and pushed that atom out.", "r²SCAN": 1.63, "PBEsol": 1.76, "RPBE": 1.62, "optB86b-vdW": 1.63}, {"member": "Pt", "note": "In its lowest form the guest has taken a host atom's site, and pushed that atom out.", "r²SCAN": 2.48, "PBEsol": 2.71, "RPBE": 2.52, "optB86b-vdW": 2.55}, {"member": "Au", "note": "In its lowest form the guest has taken a host atom's site, and pushed that atom out.", "r²SCAN": 3.22, "PBEsol": 3.07, "RPBE": 3.18, "optB86b-vdW": 3.18}], "agreement": {"margin": 0.05, "PBEsol against r²SCAN": {"on_each_member's_sign": {"agree": 32, "disagree": 0}, "on_each_pair's_order": {"agree": 426, "disagree": 31, "too_close_to_tell": 39}, "mean_difference": -0.00656, "mean_absolute_difference_as_percent_of_the_mean_size": 14.5, "mean_absolute_difference_in_changes_between_members_as_percent_of_their_mean_size": 37.4}, "RPBE against r²SCAN": {"on_each_member's_sign": {"agree": 32, "disagree": 0}, "on_each_pair's_order": {"agree": 441, "disagree": 18, "too_close_to_tell": 37}, "mean_difference": -0.0697, "mean_absolute_difference_as_percent_of_the_mean_size": 9.2, "mean_absolute_difference_in_changes_between_members_as_percent_of_their_mean_size": 21.5}, "optB86b-vdW against r²SCAN": {"on_each_member's_sign": {"agree": 32, "disagree": 0}, "on_each_pair's_order": {"agree": 445, "disagree": 15, "too_close_to_tell": 36}, "mean_difference": -0.0797, "mean_absolute_difference_as_percent_of_the_mean_size": 9.6, "mean_absolute_difference_in_changes_between_members_as_percent_of_their_mean_size": 24.5}}}]}